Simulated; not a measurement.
{"material": "P4/nmm SnO(001) on I4/mmm Ba₂SnO₄(001)", "family": "junctions of semiconductors and insulators", "design": {"substrate": "Ba2SnO4", "film": "SnO", "fit": 1}, "method": "One abrupt interface between two stoichiometric slabs in vacuum, at 0 K, with the film strained to the substrate. Indices are on the axes of each space group's standard setting. Each crystal was relaxed beforehand in r²SCAN+rVV10 in VASP. The learned potential PET-MAD ranked its faces and endings, and with D3 chose the arrangement, and but for magnetic metals and some other magnets set the film's thinning and inner displacements and each slab's far face, which DFT holds as they are. r²SCAN+rVV10 in our DFT code (PAW, 480 eV, dipole correction) relaxed up to 6 Å on each side of the interface, and the same atoms of each slab alone, for up to three pairs of endings. The values are those of the pair with the highest work of separation less the cost of its two cuts, which is the potential's less what the bare slabs gain in DFT. Band edges are those of the unstrained bulk crystals in HSE06, plus any spin–orbit shift from r²SCAN in VASP, lined up by the atoms' potentials in each slab's middle, and followed to the interface along any field there.", "check_against_measurements": {"summary": "The valence offsets were compared with published measurements on 103 pairs, whatever face was measured, and the conduction offsets on 40, many of them derived from measured gaps. They were 0.91 and 0.93 eV off (root mean square). Half of the valence offsets were within 0.38 eV, but 19 missed by over 1 eV, and the worst by 3.9 eV. Sorted afterwards, those with a face that is said to be made neutral by a partly filled plane, or with a warning of a field, did no better than predicting no change, and those with a gap of over 6 eV were about 1.2 eV off. The work and the dipole are unchecked. About a fifth of the library was added after this comparison: most of its magnets, ordered alloys and semimetals, every crystal of over 24 atoms, and those with Pr, Nd or a noble gas.", "properties": {"valence offset": {"bar": "missed, with a mean error in a change of 0.92 eV, against a bar of 0.35 and 1.76 for predicting no change", "least_change_taken_as_resolved": "0.95 eV"}, "conduction offset": {"bar": "missed, with a mean error in a change of 0.70 eV, against a bar of 0.35 and 1.42 for predicting no change", "least_change_taken_as_resolved": "0.95 eV"}}}, "known_limit": "Our DFT code often warns that a k-mesh, which is shifted off Γ, lacks the crystal's symmetry. For 107 bulk crystals with that warning, the HSE06 gaps were within 0.1 eV of VASP's. Its effect on the slabs is untested.", "warnings": ["Nothing tests how far the two crystals would react in time, or whether this interface could be grown. Other faces, endings or oxygen contents can give very different values."], "caution": "Some of these results are doubtful; see the notes after them.", "substrate": {"formula": "Ba2SnO4", "space_group": "I4/mmm", "lattice_lengths_A": [4.144, 4.144, 13.277], "face": "(001)", "cells_in_the_ending": 1, "outer_planes_before_relaxing": "BaO, SnO₂ at 2.1 Å", "on_the_relaxed_bare_face": "each element's outermost atom lies at a depth of 0.0 Å for O, 0.1 Å for Ba and 2.0 Å for Sn", "hse06_gap_eV": 4.42, "r2scan_rvv10_gap_without_spin_orbit_coupling_eV": 3.47, "spin_orbit_coupling_included": true, "bare_ionisation_energy_eV": 4.86, "bare_electron_affinity_eV": 0.44}, "film": {"formula": "SnO", "space_group": "P4/nmm", "lattice_lengths_A": [3.797, 3.797, 4.771], "face": "(001)", "cells_in_the_ending": 1, "outer_planes_before_relaxing": "Sn, O₂ at 1.2 Å, Sn at 2.3 Å", "on_the_relaxed_bare_face": "each element's outermost atom lies at a depth of 0.0 Å for Sn and 1.2 Å for O", "note": "The lattice lengths are the unstrained crystal's, and the bare levels the strained film's.", "hse06_gap_eV": 0.24, "r2scan_rvv10_gap_without_spin_orbit_coupling_eV": -0.01, "spin_orbit_coupling_included": true, "bare_ionisation_energy_eV": 4.39, "bare_electron_affinity_eV": 4.15}, "fit": "5 cells of SnO(001) on 4 of Ba₂SnO₄(001), with [2-10] along [010], in 68.7 Å² and 184 atoms; the film is strained by −2.4% and −2.4% in the plane and +2.0% along its normal", "values": {"valence_offset_eV": 0.89, "conduction_offset_eV": -3.29, "work_of_separation_J_per_m2": 0.28, "shortest_distance_across_A": 3.64, "interface_dipole_eV": 0.42, "alignment": "straddling (type I), with the lower conduction edge in SnO and the higher valence edge in SnO"}, "standard_errors": {}, "definitions": {"valence_offset_eV": "The film's valence edge less the substrate's.", "conduction_offset_eV": "The film's conduction edge less the substrate's.", "work_of_separation_J_per_m2": "The energy to part the interface into two relaxed slabs, with the film still strained.", "shortest_distance_across_A": "The shortest distance between an atom of the substrate and one of the film.", "interface_dipole_eV": "How far joining raises the film's levels against the substrate's, from where a common vacuum level puts them."}, "search": ["the learned potential PET-MAD, with D3's dispersion, relaxed 32 placings, and has a work of separation of 0.31 J/m² for this one", "Ba₂SnO₄ ends, before relaxing and in one cell of its face, in BaO, SnO₂ at 2.1 Å", "SnO ends, before relaxing and in one cell of its face, in Sn, O₂ at 1.2 Å, Sn at 2.3 Å"], "other_endings": [], "bonding": "shortest distance across 3.64 Å (Sn–Ba, the film's atom first); contacts within 1.17 times their covalent radii and 0.7 Å of both atoms' shortest: Sn–Ba 7.3 per nm² at 3.64–4.03 Å", "structure": {"cell_A": [[8.288, 0.0, 0.0], [0.0, 8.288, 0.0], [0.0, 0.0, 56.0]], "symbols": "O Ba Sn O O Ba O O Ba Sn O O Ba O O Ba Sn O O Ba O O Ba Sn O O Ba O O Ba Sn O O Ba O O Ba Sn O O Ba O O Ba Sn O O Ba O O Ba Sn O O Ba O O Ba Sn O O Ba O O Ba Sn O O Ba O O Ba Sn O O Ba O O Ba Sn O O Ba O Sn O O Sn Sn O O Sn Sn O O Sn Sn O O Sn Sn O O Sn Sn O O Sn Sn O O Sn Sn O O Sn Sn O O Sn Sn O O Sn Sn O O Sn Sn O O Sn Sn O O Sn Sn O O Sn Sn O O Sn Sn O O Sn Sn O O Sn Sn O O Sn Sn O O Sn Sn O O Sn Sn O O Sn Sn O O Sn Sn O O Sn Sn O O Sn Sn O O Sn", "substrate_atoms": 84, "positions_from_the_learned_potential_A": [[8.28, 0.0, 6.51], [2.07, 2.07, 6.61], [8.28, 0.0, 8.55], [2.07, 0.0, 8.55], [8.29, 2.07, 8.55], [2.07, 2.07, 10.49], [8.29, 0.0, 10.62], [2.07, 2.07, 13.11], [0.0, 0.0, 13.24], [2.07, 2.07, 15.19], [0.0, 2.07, 15.19], [2.07, 0.0, 15.19], [4.14, 4.14, 17.13], [2.07, 2.07, 17.26], [0.01, 0.0, 19.74], [2.07, 2.07, 19.88], [0.01, 0.0, 21.82], [2.08, 8.28, 21.8], [0.01, 2.08, 21.8], [2.07, 2.07, 23.77], [4.15, 4.13, 23.86], [8.28, 4.15, 6.51], [2.07, 6.22, 6.61], [8.28, 4.14, 8.55], [2.07, 4.14, 8.55], [8.29, 6.22, 8.55], [2.07, 6.22, 10.49], [8.29, 4.15, 10.62], [2.07, 6.22, 13.11], [0.0, 4.14, 13.24], [2.07, 6.22, 15.19], [0.0, 6.22, 15.19], [2.07, 4.14, 15.19], [4.14, 8.29, 17.13], [2.07, 6.22, 17.26], [0.01, 4.15, 19.74], [2.07, 6.21, 19.88], [0.0, 4.15, 21.82], [2.07, 4.15, 21.81], [0.0, 6.22, 21.8], [2.07, 6.22, 23.78], [4.15, 0.0, 23.85], [4.14, 0.0, 6.51], [6.22, 2.07, 6.61], [4.14, 0.0, 8.55], [6.21, 0.0, 8.55], [4.14, 2.07, 8.55], [6.21, 2.07, 10.49], [4.14, 0.0, 10.62], [6.22, 2.07, 13.11], [4.14, 0.0, 13.24], [6.22, 2.07, 15.19], [4.14, 2.07, 15.19], [6.22, 0.0, 15.19], [8.29, 4.14, 17.13], [6.22, 2.07, 17.26], [4.15, 8.28, 19.74], [6.22, 2.07, 19.88], [4.15, 8.28, 21.82], [6.22, 8.28, 21.8], [4.14, 2.07, 21.79], [6.21, 2.07, 23.73], [8.28, 4.16, 23.86], [4.14, 4.15, 6.51], [6.22, 6.22, 6.61], [4.14, 4.14, 8.55], [6.21, 4.14, 8.55], [4.14, 6.22, 8.55], [6.21, 6.22, 10.49], [4.14, 4.15, 10.62], [6.22, 6.22, 13.11], [4.14, 4.14, 13.24], [6.22, 6.22, 15.19], [4.14, 6.22, 15.19], [6.22, 4.14, 15.19], [8.29, 8.29, 17.13], [6.22, 6.22, 17.26], [4.14, 4.15, 19.74], [6.22, 6.21, 19.88], [4.14, 4.14, 21.82], [6.22, 4.14, 21.79], [4.14, 6.21, 21.81], [6.21, 6.21, 23.77], [0.02, 0.0, 23.85], [5.33, 7.91, 49.49], [4.5, 1.28, 48.29], [3.68, 7.08, 48.3], [2.85, 0.45, 47.12], [5.33, 7.9, 44.51], [4.5, 1.27, 43.33], [3.68, 7.07, 43.33], [2.85, 0.44, 42.15], [5.33, 7.9, 39.64], [4.5, 1.27, 38.46], [3.68, 7.07, 38.46], [2.85, 0.44, 37.28], [5.33, 7.9, 34.78], [4.5, 1.27, 33.59], [3.68, 7.07, 33.6], [2.85, 0.44, 32.41], [5.31, 7.92, 29.71], [4.5, 1.3, 28.49], [3.66, 7.11, 28.48], [2.84, 0.47, 27.32], [6.99, 4.59, 49.49], [6.16, 6.25, 48.29], [5.33, 3.76, 48.3], [4.5, 5.42, 47.12], [6.99, 4.58, 44.51], [6.16, 6.24, 43.33], [5.33, 3.76, 43.33], [4.5, 5.41, 42.15], [6.99, 4.58, 39.64], [6.16, 6.24, 38.46], [5.33, 3.76, 38.46], [4.5, 5.41, 37.28], [6.99, 4.58, 34.78], [6.16, 6.24, 33.59], [5.33, 3.76, 33.6], [4.5, 5.41, 32.41], [7.01, 4.58, 29.7], [6.16, 6.25, 28.57], [5.36, 3.77, 28.49], [4.53, 5.43, 27.32], [2.02, 6.25, 49.49], [1.19, 7.91, 48.29], [0.36, 5.42, 48.3], [7.82, 7.08, 47.12], [2.02, 6.24, 44.51], [1.19, 7.9, 43.33], [0.36, 5.41, 43.33], [7.82, 7.07, 42.15], [2.02, 6.24, 39.64], [1.19, 7.9, 38.46], [0.36, 5.41, 38.46], [7.82, 7.07, 37.28], [2.02, 6.24, 34.78], [1.19, 7.9, 33.59], [0.36, 5.41, 33.6], [7.82, 7.07, 32.41], [2.02, 6.25, 29.66], [1.15, 7.9, 28.48], [0.37, 5.39, 28.47], [7.79, 7.07, 27.33], [3.68, 2.93, 49.49], [2.85, 4.59, 48.29], [2.02, 2.11, 48.3], [1.19, 3.76, 47.12], [3.68, 2.93, 44.51], [2.85, 4.58, 43.33], [2.02, 2.1, 43.33], [1.19, 3.76, 42.15], [3.68, 2.93, 39.64], [2.85, 4.58, 38.46], [2.02, 2.1, 38.46], [1.19, 3.76, 37.28], [3.68, 2.93, 34.78], [2.85, 4.58, 33.59], [2.02, 2.1, 33.6], [1.19, 3.76, 32.41], [3.69, 2.95, 29.7], [2.88, 4.6, 28.47], [2.02, 2.11, 28.57], [1.2, 3.73, 27.32], [0.36, 1.28, 49.49], [7.82, 2.94, 48.29], [6.99, 0.45, 48.3], [6.16, 2.11, 47.12], [0.36, 1.27, 44.51], [7.82, 2.93, 43.33], [6.99, 0.44, 43.33], [6.16, 2.1, 42.15], [0.36, 1.27, 39.64], [7.82, 2.93, 38.46], [6.99, 0.44, 38.46], [6.16, 2.1, 37.28], [0.36, 1.27, 34.78], [7.82, 2.93, 33.59], [6.99, 0.44, 33.6], [6.16, 2.1, 32.41], [0.35, 1.26, 29.71], [7.83, 2.91, 28.5], [6.97, 0.44, 28.51], [6.17, 2.1, 27.35]], "relaxed_positions_A": [[8.28, 0.0, 6.51], [2.07, 2.07, 6.61], [8.28, 0.0, 8.55], [2.07, 0.0, 8.55], [8.29, 2.07, 8.55], [2.07, 2.07, 10.49], [8.29, 0.0, 10.62], [2.07, 2.07, 13.11], [0.0, 0.0, 13.24], [2.07, 2.07, 15.19], [0.0, 2.07, 15.19], [2.07, 0.0, 15.19], [4.14, 4.14, 17.13], [2.07, 2.07, 17.26], [0.01, 0.0, 19.76], [2.07, 2.07, 19.88], [0.01, 0.0, 21.83], [2.08, 8.28, 21.83], [0.01, 2.08, 21.81], [2.07, 2.07, 23.76], [4.14, 4.13, 23.87], [8.28, 4.15, 6.51], [2.07, 6.22, 6.61], [8.28, 4.14, 8.55], [2.07, 4.14, 8.55], [8.29, 6.22, 8.55], [2.07, 6.22, 10.49], [8.29, 4.15, 10.62], [2.07, 6.22, 13.11], [0.0, 4.14, 13.24], [2.07, 6.22, 15.19], [0.0, 6.22, 15.19], [2.07, 4.14, 15.19], [4.14, 8.29, 17.13], [2.07, 6.22, 17.26], [0.0, 4.15, 19.76], [2.07, 6.22, 19.88], [-0.0, 4.15, 21.83], [2.07, 4.15, 21.83], [0.01, 6.22, 21.83], [2.07, 6.22, 23.77], [4.16, -0.01, 23.87], [4.14, 0.0, 6.51], [6.22, 2.07, 6.61], [4.14, 0.0, 8.55], [6.21, 0.0, 8.55], [4.14, 2.07, 8.55], [6.21, 2.07, 10.49], [4.14, 0.0, 10.62], [6.22, 2.07, 13.11], [4.14, 0.0, 13.24], [6.22, 2.07, 15.19], [4.14, 2.07, 15.19], [6.22, 0.0, 15.19], [8.29, 4.14, 17.13], [6.22, 2.07, 17.26], [4.15, 8.28, 19.75], [6.22, 2.07, 19.87], [4.15, 8.28, 21.83], [6.22, 8.28, 21.81], [4.14, 2.07, 21.81], [6.22, 2.07, 23.71], [8.27, 4.16, 23.87], [4.14, 4.15, 6.51], [6.22, 6.22, 6.61], [4.14, 4.14, 8.55], [6.21, 4.14, 8.55], [4.14, 6.22, 8.55], [6.21, 6.22, 10.49], [4.14, 4.15, 10.62], [6.22, 6.22, 13.11], [4.14, 4.14, 13.24], [6.22, 6.22, 15.19], [4.14, 6.22, 15.19], [6.22, 4.14, 15.19], [8.29, 8.29, 17.13], [6.22, 6.22, 17.26], [4.14, 4.14, 19.75], [6.22, 6.22, 19.88], [4.14, 4.14, 21.83], [6.21, 4.15, 21.81], [4.14, 6.21, 21.83], [6.22, 6.22, 23.76], [0.01, 0.02, 23.87], [5.33, 7.91, 49.33], [4.5, 1.28, 48.13], [3.68, 7.08, 48.14], [2.85, 0.45, 46.96], [5.34, 7.91, 44.35], [4.51, 1.28, 43.17], [3.68, 7.08, 43.17], [2.85, 0.45, 41.99], [5.34, 7.91, 39.48], [4.51, 1.28, 38.3], [3.68, 7.08, 38.3], [2.85, 0.45, 37.12], [5.34, 7.91, 34.61], [4.51, 1.28, 33.43], [3.68, 7.08, 33.43], [2.85, 0.45, 32.25], [5.32, 7.91, 29.7], [4.5, 1.29, 28.51], [3.67, 7.11, 28.49], [2.84, 0.47, 27.33], [6.99, 4.6, 49.33], [6.16, 6.26, 48.13], [5.33, 3.77, 48.14], [4.51, 5.43, 46.96], [6.99, 4.59, 44.35], [6.16, 6.25, 43.17], [5.33, 3.76, 43.17], [4.51, 5.42, 41.99], [6.99, 4.59, 39.48], [6.16, 6.25, 38.3], [5.33, 3.76, 38.3], [4.51, 5.42, 37.12], [6.99, 4.59, 34.61], [6.16, 6.25, 33.43], [5.33, 3.76, 33.43], [4.51, 5.42, 32.25], [7.01, 4.58, 29.7], [6.16, 6.25, 28.57], [5.35, 3.77, 28.5], [4.53, 5.43, 27.32], [2.02, 6.26, 49.33], [1.19, 7.91, 48.13], [0.36, 5.43, 48.14], [7.82, 7.08, 46.96], [2.02, 6.25, 44.35], [1.19, 7.91, 43.17], [0.36, 5.42, 43.17], [7.82, 7.08, 41.99], [2.02, 6.25, 39.48], [1.19, 7.91, 38.3], [0.36, 5.42, 38.3], [7.82, 7.08, 37.12], [2.02, 6.25, 34.61], [1.19, 7.91, 33.43], [0.36, 5.42, 33.43], [7.82, 7.08, 32.25], [2.02, 6.25, 29.67], [1.16, 7.9, 28.49], [0.37, 5.39, 28.49], [7.8, 7.07, 27.32], [3.68, 2.94, 49.33], [2.85, 4.6, 48.13], [2.02, 2.11, 48.14], [1.19, 3.77, 46.96], [3.68, 2.93, 44.35], [2.85, 4.59, 43.17], [2.02, 2.11, 43.17], [1.19, 3.76, 41.99], [3.68, 2.93, 39.48], [2.85, 4.59, 38.3], [2.02, 2.11, 38.3], [1.19, 3.76, 37.12], [3.68, 2.93, 34.61], [2.85, 4.59, 33.43], [2.02, 2.11, 33.43], [1.19, 3.76, 32.25], [3.69, 2.95, 29.7], [2.88, 4.6, 28.5], [2.02, 2.1, 28.57], [1.2, 3.74, 27.32], [0.36, 1.28, 49.33], [7.82, 2.94, 48.13], [6.99, 0.45, 48.14], [6.16, 2.11, 46.96], [0.36, 1.28, 44.35], [7.82, 2.93, 43.17], [6.99, 0.45, 43.17], [6.16, 2.11, 41.99], [0.36, 1.28, 39.48], [7.82, 2.93, 38.3], [6.99, 0.45, 38.3], [6.16, 2.11, 37.12], [0.36, 1.28, 34.61], [7.82, 2.93, 33.43], [6.99, 0.45, 33.43], [6.16, 2.11, 32.25], [0.35, 1.26, 29.7], [7.83, 2.91, 28.51], [6.97, 0.44, 28.51], [6.16, 2.1, 27.36]], "largest_force_eV_per_A": 0.065}, "notes_on_the_results": {"warnings": ["r²SCAN all but closes SnO's gap, so its edges are less sure.", "The joined cell has next to no gap in r²SCAN, so the offsets depend on how the states there are filled."]}, "run_times": ["structure search with the learned potential PET-MAD and D3 (184 atoms): 442 s on 16 vCPUs (AMD EPYC).", "r²SCAN+rVV10 potentials and edges of a bulk crystal in our DFT code, 2 runs (4 to 7 atoms): 5 to 7 s each on 16 vCPUs (AMD EPYC, Intel Xeon).", "HSE06 band edges of a bulk crystal in our DFT code, 2 runs (4 to 7 atoms): 8 s each on 16 vCPUs (AMD EPYC, Intel Xeon).", "r²SCAN+rVV10 relaxation of a slab in our DFT code, 3 runs (84 to 184 atoms): 43 to 726 s each on 16 vCPUs (AMD EPYC, Intel Xeon).", "r²SCAN+rVV10 single point of a slab in our DFT code (184 atoms): 286 s on 60 vCPUs (Intel Xeon).", "r²SCAN+rVV10 single point of a slab in our DFT code, 2 runs (84 to 100 atoms): 39 to 140 s each on 16 vCPUs (AMD EPYC, Intel Xeon)."]}